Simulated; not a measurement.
{"formula": "Ba12GaSi3S20", "space_group": "Pm", "property": "orbital make-up of the electronic states", "method": {"name": "r²SCAN+rVV10, with Löwdin's projections of the states", "program": "our DFT code", "known_error": "In our tests on 61 crystals, our DFT code and VASP agreed within 0.05 eV on a centre and 1 point on a share nine times in ten, but another choice of orbitals often changes a share by 10 to 60% of itself, and typically moves a centre by 0.1 eV, or by 0.3 for an early metal's d and 0.7 for a metal's p."}, "notes": ["Our DFT code projects the states on free atoms' orbitals, made orthogonal by Löwdin's method, and our own script averages over energy, so counts and shares are approximate.", "A shell's centre is the mean energy of the middle 80% of its filled states, over all its element's atoms, and its marks are the means around their 10% and 90% points. Its count includes its share of the bonds, so a formally empty shell has one too.", "Energies are from the valence-band top, and states are counted down to −17 eV. A shell may have gaps between its marks, so its centre is a mean and needn't be a level. Weight in a distant band can pull a mark far out, and the centre too.", "The shares of the highest filled and the lowest empty state are means over any states that are degenerate with them. Those within 0.3 eV can differ, since a flatter band nearby can outweigh that state.", "The rest of the states lies in shells that aren't named, such as most elements' outer s, or in no orbital, as between the atoms. Most metals' empty p shells aren't projected on, so their neighbours' counts and shares take in part of that weight.", "The empty d shell of Ba is projected on for the shares, and not for the counts.", "The d shell of Ba is wide enough to take in part of the neighbours' states, so its weight in the filled states can be too high.", "These states are calculated without spin–orbit coupling, which would split Ba 5p.", "The remaining notes are on the crystal's structure and ground state.", "Where the moments lie on non-metals, the gap in r²SCAN+rVV10 can be far narrower than a hybrid functional's.", "r²SCAN+rVV10 can choose the wrong magnetic order, or give one to a crystal that really has none."], "structure": {"cell": {"a": 8.531, "b": 9.551, "c": 11.904, "beta": 91.03}, "sites": [["Ba", "1a", 0, 0, 0], ["Ba", "1a", 0.2964, 0, 0.4854], ["Ba", "1b", 0.4968, 0.5, 0.4464], ["Ba", "1b", 0.7785, 0.5, 0.9479], ["Ba", "2c", 0.3174, 0.2748, 0.7882], ["Ba", "2c", 0.4743, 0.2298, 0.1535], ["Ba", "2c", 0.8042, 0.2387, 0.6474], ["Ba", "2c", 0.9655, 0.269, 0.2917], ["Ga", "1a", 0.7047, 0, 0.3799], ["Si", "1a", 0.5825, 0, 0.8699], ["Si", "1b", 0.0846, 0.5, 0.5687], ["Si", "1b", 0.1971, 0.5, 0.0675], ["S", "1a", 0.0691, 0, 0.7263], ["S", "1a", 0.2122, 0, 0.2335], ["S", "1a", 0.3682, 0, 0.9569], ["S", "1a", 0.5397, 0, 0.6938], ["S", "1a", 0.7529, 0, 0.1927], ["S", "1a", 0.935, 0, 0.4816], ["S", "1b", 0.0403, 0.5, 0.7447], ["S", "1b", 0.2398, 0.5, 0.2438], ["S", "1b", 0.4076, 0.5, 0.9774], ["S", "1b", 0.5707, 0.5, 0.706], ["S", "1b", 0.712, 0.5, 0.2016], ["S", "1b", 0.8728, 0.5, 0.4755], ["S", "2c", 0.0772, 0.3143, 0.024], ["S", "2c", 0.2043, 0.3145, 0.5286], ["S", "2c", 0.5808, 0.1979, 0.4182], ["S", "2c", 0.7029, 0.1851, 0.9129]], "relaxed_in": "r²SCAN+rVV10", "starting_structure": "a guess, made by putting other elements into another crystal's structure, and relaxing or resizing it with learned potentials"}, "values": {"filled_shells": {"Ba 5p": {"electrons_per_atom": 6.0, "centre_eV": -12.11, "lower_mark_eV": -12.9, "upper_mark_eV": -11.2}, "Ga 4s": {"electrons_per_atom": 0.9, "centre_eV": -8.07, "lower_mark_eV": -13.5, "upper_mark_eV": -5.3}, "Ga 4p": {"electrons_per_atom": 1.9, "centre_eV": null, "lower_mark_eV": null, "upper_mark_eV": -2.4}, "Si 3p": {"electrons_per_atom": 2.3, "centre_eV": null, "lower_mark_eV": null, "upper_mark_eV": -3.8}, "S 3p": {"electrons_per_atom": 5.1, "centre_eV": -1.87, "lower_mark_eV": -4.5, "upper_mark_eV": -0.5}}, "shares_within_0.3_eV_of_the_valence_band_top_percent": {"S 3p": 88, "Ba 5d": 7, "the rest": 4}, "shares_within_0.3_eV_of_the_conduction_band_bottom_percent": {"S 3p": 86, "Ba 5d": 7, "Ga 4p": 1, "Ga 4s": 1, "the rest": 5}, "shares_of_the_highest_filled_state_percent": {"S 3p": 89, "Ba 5d": 7, "Si 3p": 1, "the rest": 4}, "shares_of_the_lowest_empty_state_percent": {"S 3p": 85, "Ba 5d": 8, "Ga 4p": 1, "the rest": 5}}, "ground_state": {"method": "r²SCAN+rVV10", "program": "our DFT code", "energy_above_hull_meV_per_atom": 15, "magnetic_order": "antiferromagnetic"}, "notes_on_the_results": {"notes": ["Part of Ga 4p lies far down, among the s bands, which pull its lower mark down to −12.8 eV, and can pull its centre too, which comes out at −6.51 eV, so neither is given as a value.", "Part of Si 3p lies far down, among the s bands, which pull its lower mark down to −13.0 eV, and can pull its centre too, which comes out at −7.21 eV, so neither is given as a value.", "The highest energy at which Ba 5p holds most of the states is −11.23 eV, with no empty range between that and the next filled states."]}, "run_times": {"this_property": ["Our DFT code, r²SCAN+rVV10 single point with density of states, 2 runs (72 atoms, 36 k-points, 126-point k-mesh for the density of states, spin-polarised): 58 to 62 min each on 16 vCPUs (AMD EPYC).", "Of these, the runs added for the analysis of the shells (methods run: r²SCAN+rVV10) used 16 vCPU-hours.", "Of these, the runs added for the analysis of the band edges (methods run: r²SCAN+rVV10) used 17 vCPU-hours.", "A calculation may also rest on runs that weren't added for it."]}}